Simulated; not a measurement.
{"formula": "RuBr2F6", "space_group": "P-1", "property": "orbital make-up of the electronic states", "method": {"name": "r²SCAN+rVV10, with Löwdin's projections of the states", "program": "our DFT code", "known_error": "In our tests on 61 crystals, our DFT code and VASP agreed within 0.05 eV on a centre and 1 point on a share nine times in ten, but another choice of orbitals often changes a share by 10 to 60% of itself, and typically moves a centre by 0.1 eV, or by 0.3 for an early metal's d and 0.7 for a metal's p."}, "notes": ["Our DFT code projects the states on free atoms' orbitals, made orthogonal by Löwdin's method, and our own script averages over energy, so counts and shares are approximate.", "A shell's centre is the mean energy of the middle 80% of its filled states, over all its element's atoms, and its marks are the means around their 10% and 90% points. Its count includes its share of the bonds, so a formally empty shell has one too.", "What a shell has below the lowest energy that is counted, as in the 2s bands of N, O and F, is left out, so its count can be short.", "Energies are from the valence-band top, and states are counted down to −12 eV. A shell may have gaps between its marks, so its centre is a mean and needn't be a level. Weight in a distant band can pull a mark far out, and the centre too.", "The shares of the highest filled and the lowest empty state are means over any states that are degenerate with them. Those within 0.3 eV can differ, since a flatter band nearby can outweigh that state.", "The rest of the states lies in shells that aren't named, such as most elements' outer s, or in no orbital, as between the atoms. Most metals' empty p shells aren't projected on, so their neighbours' counts and shares take in part of that weight.", "These states are calculated without spin–orbit coupling, which would split Br 4p.", "The remaining notes are on the crystal's structure and ground state.", "Without a U, the gap in r²SCAN+rVV10 of a compound with moments on an open d shell can be several times too narrow.", "r²SCAN+rVV10 can choose the wrong magnetic order, or give one to a crystal that really has none."], "caution": "The crystal's structure or ground state is in some doubt; see the notes after the results.", "values": {"filled_shells": {"Ru 4d": {"electrons_per_atom": 5.2, "centre_eV": -4.34, "lower_mark_eV": -6.3, "upper_mark_eV": -0.2}, "Br 4p": {"electrons_per_atom": 4.4, "centre_eV": -2.79, "lower_mark_eV": -5.5, "upper_mark_eV": -0.4}, "F 2p": {"electrons_per_atom": 5.5, "centre_eV": -3.13, "lower_mark_eV": -5.6, "upper_mark_eV": -1.5}}, "shares_within_0.3_eV_of_the_valence_band_top_percent": {"F 2p": 39, "Ru 4d": 31, "Br 4p": 28, "the rest": 2}, "shares_within_0.3_eV_of_the_conduction_band_bottom_percent": {"Br 4p": 92, "F 2p": 5, "Ru 4d": 2, "the rest": 1}, "shares_of_the_highest_filled_state_percent": {"Br 4p": 68, "F 2p": 19, "Ru 4d": 13, "the rest": 1}, "shares_of_the_lowest_empty_state_percent": {"Br 4p": 92, "F 2p": 4, "Ru 4d": 3, "the rest": 1}}, "structure": {"cell": {"a": 5.324, "b": 7.451, "c": 7.787, "alpha": 77.94, "beta": 78.95, "gamma": 83.87}, "sites": [["Ru", "2i", 0.0769, 0.1987, 0.1824], ["Br", "2i", 0.4273, 0.5922, 0.2767], ["Br", "2i", 0.3916, 0.264, 0.5591], ["F", "2i", 0.0499, 0.6766, 0.018], ["F", "2i", 0.0609, 0.62, 0.6843], ["F", "2i", 0.2159, 0.0762, 0.3856], ["F", "2i", 0.2218, 0.9238, 0.7363], ["F", "2i", 0.2328, 0.0143, 0.0651], ["F", "2i", 0.3741, 0.3304, 0.1092]], "relaxed_in": "r²SCAN+rVV10", "starting_structure": "a guess, made by putting other elements into another crystal's structure, and relaxing or resizing it with learned potentials"}, "ground_state": {"method": "r²SCAN+rVV10", "program": "our DFT code", "energy_above_hull_meV_per_atom": 0, "magnetic_order": "antiferromagnetic"}, "notes_on_the_results": {"notes": ["The remaining notes are on the crystal's structure and ground state.", "The ground state leaves out spin–orbit coupling, which is strong on Ru, and can change or remove the moments, and with them the order and any gap."]}, "run_times": {"this_property": ["Our DFT code, r²SCAN+rVV10 single point with density of states (18 atoms, 96 k-points, 704-point k-mesh for the density of states, spin-polarised): 5.3 min on 16 vCPUs (Intel Xeon)."]}}